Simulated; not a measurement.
{"reaction": "Ir(CH2CHCH2)(CO)2 + NH3 → IrH(CH2CHCH2)(NH2)(CO)2", "what": "Oxidative addition in the gas: the metal inserts into the N–H bond of NH3.", "abbreviations": {"CH2CHCH2": "allyl"}, "about": "One reaction of two uncharged molecules in the gas. The first is a precursor for atomic layer or chemical vapour deposition, a fragment of one or the product of its earlier exchanges, and the other a co-reactant, etchant, by-product or radical that it may meet. Such reactions run where doses overlap, and are only analogues of those on a surface. The reaction was listed by rule, so the same pair may react faster in another way, and its molecules may never have been made. Each is taken as a monomer, though some, such as BH3 and many of Al's, dimerise. Formulas show which atoms are joined, and no multiple bonds.", "method": {"program": "PySCF 2.15.1, in Gaussian basis sets with density fitting. Elements beyond Kr have scalar-relativistic core potentials, and lighter ones no relativity.", "search": "The learned potential OrbMol-v2 searched each molecule's shapes, conformers and spins. It sought the path from random guesses with the bonds half made, and by drawing the free molecules together, and followed each saddle down on both sides. Isomers of one complex are taken to interconvert freely.", "structures": "The lowest few forms of each molecule and the lowest path's saddles were relaxed in ωB97X-D3(BJ), in def2-TZVP with def2-SVP on C and H. So were that path's intermediates, and the reactants' complex and the deepest one where the potential binds them by over 34 kJ/mol, in one whole spin. That functional also gave the harmonic vibrations (by finite differences), the dipoles, the Mayer bond orders and the Hirshfeld charges, whose free atoms are spherical, spin-restricted Hartree–Fock ones.", "energies": "Single points on those structures in def2-TZVPD, with no counterpoise correction. ωB97M-V is the main method, and each molecule has the spin that is lowest in it. Open shells are unrestricted, and so is a singlet saddle, pair's complex or molecule with a partly filled d shell, where ωB97X-D3(BJ) finds that lower. Those states were tested for stability only in that functional, from which the others start. The d⁰ molecules of Cr, Ru and Os were tested too, unless a doubt says otherwise, but are taken as open shells only where all four functionals prefer that by 8 kJ/mol or more, since exact exchange favours it. Other singlet molecules are restricted and untested. r²SCAN has no exact exchange, and usually puts barriers too low. Spin–orbit coupling is left out, but for the levels of free O, OH and halogen atoms, which are from separate first-order PBE0 runs in our DFT code.", "CCSD(T)": "On restricted Hartree–Fock orbitals with a frozen core, in def2-TZVPP, plus MP2's change on going to def2-QZVPP. It isn't extrapolated to a complete basis. Transition metals' outer s and p shells, and the d shells of Ga to Br and In to I, are correlated in these valence bases with no counterpoise correction, which overbinds their saddles and complexes (by up to 26 kJ/mol, or 39%, in a few tests in MP2).", "thermal_terms": "Ideal gases at 1 bar, of rigid rotors with unscaled harmonic vibrations, each in one conformer. The entropy of modes under about 100 cm⁻¹ is damped by Grimme's formula. All the methods share these terms.", "rates": "Transition-state theory from the free reactants over each saddle, with Eckart's tunnelling. That is in series with their meeting, as hard spheres 5 Å across, and with the products' parting, by detailed balance with such a meeting (or for a single product, with its falling apart at kT/h). They're forward rates, in the limit of high pressure, with any complex in a steady state. An error of 10 kJ/mol changes one eightfold at 300 °C. The shared entropies' error can be tenfold too, and isn't in the spread."}, "known_errors": ["Against measurements on small molecules, ωB97M-V missed three of our five marks. Its reaction enthalpies are off by 7 kJ/mol on average (8%) in 27 cases with no transition metal, which passed, and by 20 (24%) in 14 with one, which missed. Its 16 rates of abstraction are off threefold on average, which passed. Its 12 other rates are off twentyfold, and their changes between like cases by 106%, which missed. The worst are its only two of transition metals: Ti(NMe2)4 with NH3 is ten million times too slow, for no known reason, and Fe(CO)4 with H2, which changes spin, 20,000 times too fast. Its 20 activation energies are off by 7 kJ/mol (42%), which missed. In that order CCSD(T), which lacks that Ti case, is off by 6%, 16%, elevenfold, eightfold and 21%. Four more cases have no calculated rate. Nearly all the rates are of silanes and germanes, and none is of Mo, W, Ru, Rh or Ir, nor of an exchange between centres, a silylation, an addition to an oxo or a transfer of O.", "In 47 random cases with a rate, most of them small, a separate search from other random starts gave one over ten times higher in 1 (2%), by 300,000 times, and over ten times lower in 2.", "DFT refines only the potential's lowest saddle for a stage, unless that fails. "], "molecules": {"Ir(CH2CHCH2)(CO)2": {"spin": "singlet", "charges_e": ["Ir -0.00"], "dipole_D": 2.63, "symmetry_number": 1}, "NH3": {"spin": "singlet", "reacting_bonds": ["N–H 1.01 Å, order 1.00"], "charges_e": ["N -0.33"], "dipole_D": 1.7, "symmetry_number": 3}, "IrH(CH2CHCH2)(NH2)(CO)2": {"spin": "singlet", "reacting_bonds": ["Ir–N 2.09 Å, order 0.75", "Ir–H 1.60 Å, order 0.81"], "charges_e": ["Ir +0.17"], "dipole_D": 1.64, "symmetry_number": 1}}, "the_parted_bond_in_the_product": "N–H 2.54 Å, order 0.04", "reaction_enthalpy_at_298_K_kJ_mol": {"ωB97M-V": 41.7, "PW6B95-D3(BJ)": 56.8, "PBE0-D3(BJ)": 46.6, "r²SCAN-D4": 36.4, "CCSD(T)": 39.6, "range": "20.4 kJ/mol, 46% of their mean size", "signs": "agree"}, "of_which_zero_point_kJ_mol": 5.4, "reaction_entropy_at_298_K_J_mol_K": -154.2, "ωB97M-V_reaction_free_energy_at_1_bar_kJ_mol": {"100 °C": 99.2, "200 °C": 114.5, "300 °C": 129.5, "400 °C": 144.3}, "paths": [{"whole_spin": "singlet", "tries": 240, "path": "The lowest found. A lower one may exist.", "stages": [{"saddle_between": "the reactants' complex and the product, by descents on the potential, whose saddle is like this one", "imaginary_mode_cm-1": "1217i", "enthalpy_over_the_free_reactants_at_298_K_kJ_mol": {"ωB97M-V": 136.7, "PW6B95-D3(BJ)": 145.8, "PBE0-D3(BJ)": 133.1, "r²SCAN-D4": 120.9, "CCSD(T)": 132.2, "range": "24.9 kJ/mol, 19% of their mean size", "signs": "agree"}, "of_which_zero_point_kJ_mol": -2.1, "entropy_at_298_K_J_mol_K": -148.8, "parting": ["N–H 1.48 Å, order 0.39"], "forming": ["Ir–N 2.15 Å, order 0.50", "Ir–H 1.64 Å, order 0.59"], "charge_on_the_first_reactants_atoms_e": 0.05, "structure_Å": "Ir 0.00 0.00 0.00; C 1.15 -0.04 -1.81; H 0.66 0.04 -2.79; H 1.87 -0.87 -1.76; C 1.55 1.22 -1.20; H 1.16 2.15 -1.63; C 2.15 1.28 0.05; H 2.65 0.41 0.47; H 2.28 2.24 0.54; C -1.47 0.78 -0.86; O -2.38 1.21 -1.41; C -0.75 0.20 1.75; O -1.20 0.30 2.79; N 1.21 -1.66 0.62; H -0.16 -1.63 0.05; H 1.55 -2.31 -0.08; H 0.99 -2.18 1.47"}]}], "rates": {"°C": [100, 200, 300, 400], "log10_rate_constant_cm3_per_molecule_and_s": {"ωB97M-V": [-32.8, -28.8, -26.1, -24.1], "PW6B95-D3(BJ)": [-34.1, -29.8, -26.9, -24.8], "PBE0-D3(BJ)": [-32.3, -28.4, -25.8, -23.9], "r²SCAN-D4": [-30.6, -27.0, -24.6, -22.9], "CCSD(T)": [-32.2, -28.3, -25.7, -23.8], "range": [3.5, 2.8, 2.3, 1.9]}, "ωB97M-V_log10_chance_per_collision": [-23.6, -19.6, -16.9, -15.0], "ωB97M-V_limited_at_300_°C_by": "a saddle", "ωB97M-V_tunnelling_factor_at_the_highest_saddle": [3.0, 1.9, 1.5, 1.4]}, "doubts": ["A single product has to lose its energy in collisions, so at a reactor's low pressure the rate can be far lower, or the product may fall apart in another way.", "Some of these results are doubtful; see the notes after them."], "notes_on_the_results": {"doubts": ["In ωB97X-D3(BJ) IrH(CH2CHCH2)(NH2)(CO)2 has a singlet form at least 33 kJ/mol lower, in which a new C–N bond has formed, so it may not last."]}, "run_times": ["search over shapes, conformers and spins, with the learned potential OrbMol-v2, 3 runs (4 to 17 atoms): 12 to 132 s each on 4 vCPUs (AMD EPYC, Intel Xeon).", "ωB97X-D3(BJ) relaxations and vibrations, and single points in four functionals, in PySCF, 2 runs (13 to 17 atoms): 795 to 3,166 s each on 8 vCPUs (AMD EPYC).", "ωB97X-D3(BJ) relaxations and vibrations, and single points in four functionals, in PySCF (4 atoms): 16 s on 4 vCPUs (AMD EPYC).", "search for a reaction's path, with the learned potential OrbMol-v2, 3 runs (17 atoms): 455 to 649 s each on 16 vCPUs (AMD EPYC).", "ωB97X-D3(BJ) saddle search and vibrations, and single points in four functionals, in PySCF (17 atoms): 1,303 s on 8 vCPUs (AMD EPYC).", "CCSD(T) in a triple-zeta basis, and MP2 in that and a quadruple-zeta one, in PySCF, 2 runs (17 atoms): 5,618 to 6,234 s each on 32 vCPUs (AMD EPYC, Intel Xeon).", "CCSD(T) in a triple-zeta basis, and MP2 in that and a quadruple-zeta one, in PySCF (13 atoms): 3,160 s on 16 vCPUs (Intel Xeon).", "CCSD(T) in a triple-zeta basis, and MP2 in that and a quadruple-zeta one, in PySCF (4 atoms): 8 s on 4 vCPUs (AMD EPYC)."]}